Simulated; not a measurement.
{"property": "cleavage with guests", "host": "NiAl", "host_structure": "B2", "plane": "(1 1 0)", "guest": "In on Al sites", "coverage": "2.16 per nm², which is 1 in 4 of the plane's own cells", "series": ["The cleavage of B2 NiAl on (1 1 0), with guests on Al sites, 1 in 4 cells", "The cleavage of B2 NiAl on (1 1 0), with In on Al sites"], "definition": "The guests lie in an ordered sheet at the cut. The work of separation is the energy to part the crystal at a cut, per unit area, and so is the sum of the two new faces' energies. The rigid one moves the two sides apart with no atom relaxed, and the traction is its slope with the opening. The relaxed work's change for each guest is the guest's energy on the new face less that in the crystal, which is the segregation energy in Rice and Wang's theory of embrittlement. A negative one weakens the crystal. The number of guests is fixed, as in a fast fracture, and every cell is neutral. The relaxed work takes them from their lowest form in the crystal to their lowest on a face, and the rigid one parts the crystal as it has relaxed around them. The rigid values are those of one cut. The cut one layer further along, or one that leaves the guests on the other half, can be weaker. Other defects of the same atoms in the crystal, such as an interstitial guest beside a vacancy, weren't searched, and may be lower. The z axis is the plane's normal, so a slab's upper face is (1 1 0).", "method": "r²SCAN in VASP 6.6.1 (a patched build), on 56 sites that are 14.2 Å thick, in a cell of 7.01 × 7.01 Å at 71°, with about 12.5 Å of vacuum once they're apart. The learned potential PET-MAD ranked the plane's cuts, of which r²SCAN's lowest was taken, and searched the clean faces for a reconstruction in this cell. It then relaxed the guest from the faces' outermost Al sites, and from each sort of Al site in the crystal, in 22 relaxations. r²SCAN relaxed the lowest forms, and every value and structure here is DFT's. In the crystal the plane's lattice and the cell's lean were held, and its height relaxed on the coarser mesh, so the traction at no opening isn't quite zero. The guest was given no moment of its own in its relaxations. In the guest's relaxations, the host's own atoms were given moments only on a face whose clean form has some. Proposed forms in which a layer peels off were left out, since in a metastable crystal they begin another phase. So were clean faces on which the search's heat or hard shakes had put an atom on another element's site, or sunk one metal below another, which takes diffusion. The slab's middle, with 8 of its atoms, was held as in the crystal. The rest was relaxed on 15 k-points, and the energy is on 36 k-points, with Methfessel–Paxton smearing of 0.2 eV and, where its faces differ, a dipole correction. A relaxation had that only if the slab has a gap and its two vacuum levels differ by over 1 eV. The closed cell has the same points in the plane, and its cut was opened by lengthening its third vector, with fewer points along that as it opens, which can move the curve's tail by up to 3% of the work. All values are from plane waves to 600 eV and the PAW datasets Ni_sv_GW, Al and In_d_GW. Stresses were corrected for the basis's Pulay stress. Moments, parallel on each face, were tried on any d elements among the atoms that lose bonds. A magnetic state is given if it's over 4 meV lower, so where moments are just setting in, a traction can be too high by a few per cent of the peak. PBEsol, RPBE and r²SCAN+rVV10 repeated the key energies, and the traction at r²SCAN's peak, as single points on its structures, strained to their own lattices, but for r²SCAN+rVV10, which is on r²SCAN's. The other functionals had the starting moments of r²SCAN's magnetic states, and tried no others. Bader's charges are from critic2. Neighbours are listed out to 3.02 Å, or to 1.22 times the nearest one's distance if that is more, and gaps are those on the k-mesh. There is no spin–orbit coupling, zero-point motion or temperature.", "known_errors": "Values of this sort haven't been checked against measurements. In a few tests, a finer k-mesh, a thicker slab or single points in a second code, our DFT code, moved a guest's change in the relaxed work by about 0.01 eV, or under 1% of its cell's work. A harder search of 9 random cases moved none by over 0.01 eV. Those forms are included, but a face, or a guest on a site, may have a lower one too. The changes in the rigid work and the traction depend far more on the guest's form, and on how it lies to the cut: with N in AlN, two equally low forms give the first as 0.0 and −1.0 eV. ", "change_in_the_relaxed_work_eV_per_guest": {"r2SCAN": -1.34, "PBEsol": -1.2, "RPBE": -1.3, "r2SCAN+rVV10": -1.29}, "agreement_on_that_change": "The methods agree on the sign. They span 0.14 eV, or 11% of their mean size.", "change_in_the_relaxed_work_percent": {"r2SCAN": -13.1, "PBEsol": -11.5, "RPBE": -15.1, "r2SCAN+rVV10": -11.1}, "change_in_the_rigid_work_eV_per_guest": {"r2SCAN": -0.98, "PBEsol": -0.89, "RPBE": -0.91, "r2SCAN+rVV10": -0.95}, "change_in_the_peak_traction_percent": {"r2SCAN": -9.0, "PBEsol": -7.2, "RPBE": -7.9, "r2SCAN+rVV10": -7.7}, "agreement_on_the_traction's_change": "The methods agree on the sign. They span 1.8 percentage points, or 23% of their mean size.", "relaxed_work_of_separation_J_per_m2": {"with_guests": {"r2SCAN": 3.09, "PBEsol": 3.21, "RPBE": 2.44, "r2SCAN+rVV10": 3.59}, "clean": {"r2SCAN": 3.55, "PBEsol": 3.62, "RPBE": 2.88, "r2SCAN+rVV10": 4.03}}, "peak_traction_GPa": {"with_guests": {"r2SCAN": 25.5, "PBEsol": 25.1, "RPBE": 21.1, "r2SCAN+rVV10": 26.8}, "clean": {"r2SCAN": 28.0, "PBEsol": 27.0, "RPBE": 22.9, "r2SCAN+rVV10": 29.0}}, "cut": {"bonds_broken_in_the_cell": "16 Ni–Al of 2.48 Å, 8 Ni–Ni of 2.86 Å, 8 Al–Al of 2.86 Å", "outermost_atoms": "4 Ni + 4 Al on both faces", "gap_between_its_atomic_planes_ang": 2.02}, "perfect_crystal_r2SCAN": {"space_group": "Pm-3m (221)", "conventional_cell_to_which_the_indices_refer": {"a_ang": 2.86}, "atoms": [{"element": "Ni", "neighbours_ang": "8 Al at 2.477, 6 Ni at 2.860", "bader_charge_e": -1.86}, {"element": "Al", "neighbours_ang": "8 Ni at 2.477, 6 Al at 2.860", "bader_charge_e": 1.86}]}, "guest_in_the_crystal_r2SCAN": {"distance_from_the_cut's_middle_ang": 1.03, "neighbours_ang": "4 Ni at 2.565, 4 Ni at 2.589, 2 Al at 2.856, 4 Al at 2.897", "bader_charge_e": 0.19, "expansion_along_the_normal_ang": 0.08, "starts_on_the_coarser_mesh": [{"start": "one of the search's", "ended": "as the one given"}], "structure": {"cell_ang": [[5.721, -4.045, 0.0], [5.721, 4.045, 0.0], [0.0, -2.023, 14.238]], "atoms_ang": ["Ni 0.000 2.023 1.028", "Al -1.430 0.015 1.043", "Ni -0.001 4.042 3.060", "Al -1.430 2.019 3.061", "Ni 0.000 6.064 5.098", "Al -1.430 4.044 5.086", "Ni -0.003 8.094 7.120", "Al -1.430 6.069 7.117", "Ni -0.001 10.117 9.140", "Al -1.430 8.094 9.143", "Ni 0.043 12.137 11.092", "Al -1.430 10.098 11.161", "Ni 0.047 14.232 13.221", "Ni 2.817 2.022 1.112", "Al 1.430 -0.001 1.031", "Ni 2.861 4.042 3.064", "Al 1.420 2.020 3.078", "Ni 2.863 6.065 5.084", "Al 1.432 4.043 5.090", "Ni 2.860 8.094 7.106", "Al 1.432 6.070 7.114", "Ni 2.861 10.117 9.144", "Al 1.420 8.094 9.126", "Ni 2.861 12.136 11.176", "Al 1.430 10.114 11.173", "Ni 2.814 14.085 13.220", "Al 1.426 12.136 13.221", "Ni 5.764 2.022 1.112", "Al 4.291 -0.017 1.041", "Ni 5.720 4.042 3.064", "Al 4.291 2.020 3.076", "Ni 5.718 6.065 5.084", "Al 4.291 4.042 5.091", "Ni 5.721 8.094 7.106", "Al 4.291 6.071 7.113", "Ni 5.720 10.117 9.144", "Al 4.291 8.093 9.127", "Ni 5.721 12.136 11.176", "Al 4.291 10.130 11.163", "Ni 5.768 14.085 13.220", "Al 4.291 12.136 13.221", "Ni 8.582 2.023 1.028", "Al 7.152 -0.001 1.031", "Ni 8.582 4.042 3.060", "Al 7.161 2.020 3.078", "Ni 8.581 6.064 5.098", "Al 7.150 4.043 5.090", "Ni 8.584 8.094 7.120", "Al 7.150 6.070 7.114", "Ni 8.582 10.117 9.140", "Al 7.161 8.094 9.126", "Ni 8.538 12.137 11.092", "Al 7.152 10.114 11.173", "Ni 8.534 14.232 13.221", "Al 7.155 12.136 13.221", "In -1.430 12.136 13.221"]}}, "guest_on_a_face_r2SCAN": {"face": "upper", "height_over_the_host's_outermost_atom_ang": 0.47, "neighbours_ang": "4 Ni at 2.603, 2 Al at 2.909, 2 Ni at 2.952", "bader_charge_e": 0.26, "work_function_eV": {"upper_face": 4.69, "lower_face": 4.87}, "starts_on_the_coarser_mesh": [{"start": "one of the search's", "ended": "as the one given"}], "structure": {"cell_ang": [[5.721, -4.045, 0.0], [5.721, 4.045, 0.0], [0.0, 0.0, 24.6]], "atoms_ang": ["Ni 0.000 2.024 6.347", "Al -1.430 0.001 6.170", "Ni 0.000 4.046 8.291", "Al -1.430 2.023 8.254", "Ni -0.001 6.068 10.271", "Al -1.430 4.046 10.298", "Ni 0.000 8.092 12.318", "Al -1.430 6.069 12.318", "Ni -0.002 10.110 14.363", "Al -1.430 8.092 14.339", "Ni -0.016 12.137 16.336", "Al -1.430 10.115 16.385", "Ni 0.025 14.198 18.286", "Ni 2.860 2.023 6.347", "Al 1.429 0.001 6.171", "Ni 2.860 4.046 8.294", "Al 1.430 2.024 8.254", "Ni 2.861 6.069 10.271", "Al 1.430 4.046 10.299", "Ni 2.860 8.092 12.318", "Al 1.430 6.069 12.318", "Ni 2.862 10.119 14.363", "Al 1.436 8.092 14.342", "Ni 2.860 12.137 16.350", "Al 1.430 10.114 16.371", "Ni 2.835 14.121 18.286", "Al 1.438 12.137 18.444", "Ni 5.721 2.023 6.347", "Al 4.290 0.001 6.170", "Ni 5.721 4.046 8.294", "Al 4.290 2.024 8.254", "Ni 5.720 6.069 10.271", "Al 4.290 4.046 10.300", "Ni 5.721 8.092 12.318", "Al 4.290 6.069 12.318", "Ni 5.719 10.119 14.363", "Al 4.290 8.092 14.334", "Ni 5.721 12.137 16.350", "Al 4.290 10.113 16.385", "Ni 5.746 14.121 18.286", "Al 4.290 12.137 18.454", "Ni 8.581 2.024 6.347", "Al 7.152 0.001 6.171", "Ni 8.581 4.046 8.291", "Al 7.151 2.024 8.254", "Ni 8.582 6.068 10.271", "Al 7.151 4.046 10.299", "Ni 8.581 8.092 12.318", "Al 7.151 6.069 12.318", "Ni 8.583 10.110 14.363", "Al 7.145 8.092 14.342", "Ni 8.596 12.137 16.336", "Al 7.151 10.114 16.371", "Ni 8.556 14.198 18.286", "Al 7.143 12.137 18.444", "In -1.430 12.137 18.926"]}}, "clean_slab_r2SCAN": {"work_function_eV": 4.87, "largest_move_from_the_crystal's_sites_ang": 0.11}, "rigid_opening_with_guests_r2SCAN": {"columns": ["opening_ang", "energy_J_per_m2", "traction_GPa"], "rows": ["0 | 0.0 | -0.07", "0.25 | 0.296 | 20.5", "0.45 | 0.766 | 25.3", "0.52 | 0.946 | 25.5", "0.65 | 1.28 | 24.9", "0.9 | 1.865 | 21.4", "1.4 | 2.694 | 11.9", "2.2 | 3.181 | 3.01", "apart | 3.405 | –"]}, "rigid_opening_clean_r2SCAN": {"columns": ["opening_ang", "energy_J_per_m2", "traction_GPa"], "rows": ["0 | 0.0 | 0.17", "0.25 | 0.322 | 21.9", "0.45 | 0.831 | 27.7", "0.52 | 1.025 | 28.0", "0.65 | 1.386 | 27.3", "0.9 | 2.027 | 23.4", "1.4 | 2.935 | 13.7", "2.2 | 3.5 | 3.41", "apart | 3.744 | –"]}, "run_times": ["r²SCAN relaxation of the crystal, in VASP (2 atoms): 230 s on 16 vCPUs (AMD EPYC).", "a search of cuts and their faces on the learned potential PET-MAD (14 atoms): 77 s on 16 vCPUs (AMD EPYC).", "r²SCAN relaxation of a slab, in VASP (14 atoms): 1,736 s on 16 vCPUs (AMD EPYC).", "r²SCAN trial of moments, in VASP (14 atoms): 523 s on 16 vCPUs (AMD EPYC).", "r²SCAN relaxation of a slab, from a shake, in VASP (14 atoms): 1,610 s on 16 vCPUs (AMD EPYC).", "a search of faces in a wider cell on the learned potential PET-MAD (56 atoms): 253 s on 16 vCPUs (Intel Xeon).", "r²SCAN relaxation of a slab, in VASP, 3 runs (56 atoms): 1,291 to 4,403 s each on 32 vCPUs (AMD EPYC).", "r²SCAN trial of moments, in VASP (56 atoms): 5,514 s on 32 vCPUs (Intel Xeon).", "r²SCAN relaxation of a slab, from a shake, in VASP (56 atoms): 6,139 s on 32 vCPUs (AMD EPYC).", "a search of a guest's sites on the learned potential PET-MAD (56 atoms): 91 s on 16 vCPUs (Intel Xeon).", "r²SCAN single point of the closed cell, in VASP, 3 runs (56 atoms): 1,421 to 3,356 s each on 32 vCPUs (AMD EPYC).", "r²SCAN single point of a slab, in VASP, 4 runs (56 atoms): 3,327 to 9,216 s each on 32 vCPUs (AMD EPYC, Intel Xeon).", "r²SCAN single point of a partly opened cut, in VASP, 14 runs (56 atoms): 2,170 to 10,158 s each on 32 vCPUs (AMD EPYC, Intel Xeon).", "PBEsol relaxation of the crystal, in VASP (2 atoms): 21 s on 16 vCPUs (AMD EPYC).", "PBEsol single point of the closed cell, in VASP, 2 runs (56 atoms): 1,984 to 3,093 s each on 32 vCPUs (AMD EPYC, Intel Xeon).", "PBEsol single point of a slab, in VASP, 4 runs (56 atoms): 1,531 to 3,991 s each on 32 vCPUs (AMD EPYC, Intel Xeon).", "PBEsol single point of a partly opened cut, in VASP, 2 runs (56 atoms): 1,914 to 1,966 s each on 32 vCPUs (AMD EPYC, Intel Xeon).", "RPBE relaxation of the crystal, in VASP (2 atoms): 35 s on 16 vCPUs (AMD EPYC).", "RPBE single point of the closed cell, in VASP, 2 runs (56 atoms): 1,835 to 2,606 s each on 32 vCPUs (AMD EPYC).", "RPBE single point of a slab, in VASP, 4 runs (56 atoms): 2,106 to 3,797 s each on 32 vCPUs (AMD EPYC).", "RPBE single point of a partly opened cut, in VASP, 2 runs (56 atoms): 2,168 to 2,249 s each on 32 vCPUs (AMD EPYC, Intel Xeon).", "r²SCAN+rVV10 single point of the closed cell, in VASP, 2 runs (56 atoms): 1,613 to 1,816 s each on 32 vCPUs (AMD EPYC).", "r²SCAN+rVV10 single point of a slab, in VASP, 4 runs (56 atoms): 2,456 to 3,760 s each on 32 vCPUs (AMD EPYC, Intel Xeon).", "r²SCAN+rVV10 single point of a partly opened cut, in VASP, 2 runs (56 atoms): 2,107 to 2,231 s each on 32 vCPUs (AMD EPYC).", "r²SCAN relaxation of the crystal with its guest, in VASP (56 atoms): 3,343 s on 32 vCPUs (AMD EPYC)."]}